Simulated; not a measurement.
{"subject": "Diffusion of F as an interstitial along the Σ5 (210)[001] symmetric tilt boundary of Al3Sc (L12)", "series": ["Interstitials diffusing along the Σ5 (210)[001] symmetric tilt boundary of Al3Sc (L12), in which the moving element changes", "Diffusion of F as an interstitial along grain boundaries of Al3Sc (L12), in which the boundary changes"], "method": "Plane-wave PAW r²SCAN, at a cutoff of 570 eV, with no spin–orbit coupling, zero-point energy, tunnelling or entropy. The periodic cell has 168 sites and one defect, 9.1 Å from its images. Its size is fixed, as are the atoms at its second boundary, 13.2 Å away. The perfect crystal's cell has 108 sites, and meshes that are about as dense. A learned potential proposed the defect's forms and the hops between them, some of several atoms at once, within about 4.5 Å of the boundary. An optimiser of ours then relaxed on r²SCAN's forces the forms that might be lowest, and the forms and saddles of the lowest routes, aiming at 0.03 eV/Å, on 3 k-points and with a Gaussian smearing of 0.25 eV. Those runs had no spin. Hops in which atoms pass from site to site in a ring round the cell, or that take an antisite about half its width from the rest of the defect, were left out. Each relaxed hop was traced from end to end, in steps that move no atom by more than about 1 Å, so a short one may have no points but its ends and its top. No frequencies were calculated. Each energy is a single point on 18 k-points, with a search for lower electronic states, extrapolated from a smearing of 0.15 eV. There the program solves a few k-points and interpolates to the rest, and the search's trials take a coarser mesh. The other methods are such single points on r²SCAN's deciding structures, on 18 k-points, scaled to their own volume of Al3Sc: PBEsol (510 eV, lengths × 0.9961) and RPBE (510 eV, lengths × 1.0128). Lengths, charges and moments are r²SCAN's. A route is a chain of hops that carries F on without end, at least partly along the named direction, and its migration barrier is its highest point over that defect's lowest form. Each migration barrier counts from the lowest state in its own cell, so where the boundary binds the mover it can have a higher one than the crystal and still carry more.", "known_errors": "In random cases without a gap, a second search, twice as hard and on another potential, changed the easiest direction's value by 0.03 eV on average (2% of the mean value), and by over 0.1 eV in 4 of 32, and the other direction's by 0.02 eV on average (1% of the mean value), and by over 0.1 eV in 3 of 32. In tests, mostly of metals' grain boundaries, a new search in a cell of about twice the area changed the easiest direction's value by 0.15 eV on average (8% of the mean value), and by over 0.1 eV in 7 of 12, and the other direction's by 0.13 eV on average (6% of the mean value), and by over 0.1 eV in 3 of 11. One ordered boundary or interface at 0 K isn't a real one, which is more disordered and has many routes.", "lab_check": "Too few measurements could be compared to pass or fail our migration barriers in conducting compounds. The mean error of r²SCAN was 1.56 eV for 3 loosely measured activation energies of guests in films of TiN (205% of their size, with all of ours too high). Such measurements disagree widely, and a film may have open gaps between its grains.", "clean_boundary": {"method": "r²SCAN", "crystal": "L12", "sigma": 5, "disorientation_deg": 36.87, "energy_J_m2": 0.9, "excess_volume_A": 0.41, "work_of_separation_J_m2": 2.28, "roomiest_hole_radius_A": 2.34, "roomiest_hole_radius_in_the_bulk_A": 2.04, "repeat_in_coincidence_cells": 1, "found_by": "A search of 1,721 trials on interatomic potentials, ranked by the learned PET-MAD, varied the grains' slide, the boundary's number of atoms and its repeat, at the crystal's composition. r²SCAN relaxed the lowest candidates, and this is the lowest of those that ended soundly, or the simplest that ties with it. Another form lies within 3% of its energy."}, "doubts": ["Some of these results are doubtful; see the notes after them."], "in_the_perfect_crystal": [{"defect": "F as an interstitial", "searched": {"PET-MAD": {"starts": 25, "forms": 2, "paths": 23}, "r²SCAN": {"forms": 2, "paths": 3}}, "forms": [{"form": "A", "F": {"neighbours_A": {"Al": [1.94, 1.94, 1.94], "Sc": [2.19]}, "next_atom_beyond_those_A": 3.14, "Voronoi_volume_A3": 11.8, "Bader_charge_e": -1.12}, "over_the_lowest_form_eV": {"r²SCAN": 0.0}}, {"form": "B", "F": {"neighbours_A": {"Al": [1.82, 1.83]}, "next_atom_beyond_those_A": 2.37, "Voronoi_volume_A3": 11.6, "Bader_charge_e": -1.1}, "over_the_lowest_form_eV": {"r²SCAN": 0.11}}], "main_hops": [{"hop": 1, "between_forms": ["B", "A"], "atoms_that_move_A": [["F", 1.01]], "F_at_the_top": {"neighbours_A": {"Al": [1.83, 1.83]}, "next_atom_beyond_those_A": 2.23, "Voronoi_volume_A3": 11.8, "Bader_charge_e": -1.1}, "top_over_its_two_ends_eV": {"r²SCAN": [0.04, 0.15]}, "top_over_the_lowest_form_eV": {"r²SCAN": 0.15}}, {"hop": 2, "between_forms": ["B", "B"], "atoms_that_move_A": [["F", 1.6]], "F_at_the_top": {"neighbours_A": {"Al": [1.78]}, "next_atom_beyond_those_A": 2.24, "Voronoi_volume_A3": 11.3, "Bader_charge_e": -1.09}, "top_over_its_two_ends_eV": {"r²SCAN": [0.48, 0.48]}, "top_over_the_lowest_form_eV": {"r²SCAN": 0.59}}], "lowest_route_in_any_direction": {"hops_in_a_repeat": 5, "repeat_A": 4.09, "highest_hop": 2, "migration_barrier_eV": {"r²SCAN": 0.59, "PBEsol": 0.5, "RPBE": 0.5}}}], "at_the_boundary": [{"defect": "F as an interstitial", "searched": {"PET-MAD": {"starts": 75, "forms": 19, "paths": 238}, "r²SCAN": {"forms": 6, "paths": 11, "further_tops_looked_at": 6}}, "forms": [{"form": "A", "F": {"height_A": 1.31, "neighbours_A": {"Al": [1.88, 1.97], "Sc": [2.24]}, "next_atom_beyond_those_A": 3.05, "Voronoi_volume_A3": 15.8}, "atoms_between_sites": ["Al", "F"], "host_atoms_well_off_their_sites": 1, "over_the_lowest_form_eV": {"r²SCAN": 0.0}}, {"form": "B", "F": {"height_A": 0.62, "neighbours_A": {"Al": [1.88, 1.96], "Sc": [2.25]}, "next_atom_beyond_those_A": 2.91, "Voronoi_volume_A3": 14.8}, "over_the_lowest_form_eV": {"r²SCAN": 0.01}}, {"form": "C", "F": {"height_A": 1.17, "neighbours_A": {"Al": [1.88, 2.19], "Sc": [2.25, 2.43]}, "next_atom_beyond_those_A": 2.97, "Voronoi_volume_A3": 13.6}, "over_the_lowest_form_eV": {"r²SCAN": 0.04}}, {"form": "D", "F": {"height_A": 0.71, "neighbours_A": {"Al": [1.88, 2.16], "Sc": [2.2, 2.37]}, "next_atom_beyond_those_A": 2.93, "Voronoi_volume_A3": 13.5}, "over_the_lowest_form_eV": {"r²SCAN": 0.18}}], "main_hops": [{"hop": 1, "between_forms": ["C", "C"], "atoms_that_move_A": [["F", 1.34]], "F_at_the_top": {"height_A": 1.33, "neighbours_A": {"Sc": [2.17, 2.28], "Al": [2.3, 2.3]}, "next_atom_beyond_those_A": 2.78, "Voronoi_volume_A3": 13.9}, "top_over_its_two_ends_eV": {"r²SCAN": [0.24, 0.24]}, "top_over_the_lowest_form_eV": {"r²SCAN": 0.27}}, {"hop": 2, "between_forms": ["B", "D"], "atoms_that_move_A": [["F", 1.57]], "F_at_the_top": {"height_A": 0.28, "neighbours_A": {"Al": [1.87], "Sc": [2.22]}, "next_atom_beyond_those_A": 2.62, "Voronoi_volume_A3": 14.2}, "top_over_its_two_ends_eV": {"r²SCAN": [0.32, 0.15]}, "top_over_the_lowest_form_eV": {"r²SCAN": 0.33}}, {"hop": 3, "between_forms": ["C", "C"], "atoms_that_move_A": [["F", 2.75]], "F_at_the_top": {"height_A": 0.72, "neighbours_A": {"Al": [1.83, 1.89]}, "next_atom_beyond_those_A": 2.49, "Voronoi_volume_A3": 13.6}, "top_over_its_two_ends_eV": {"r²SCAN": [0.38, 0.38]}, "top_over_the_lowest_form_eV": {"r²SCAN": 0.42}}, {"hop": 4, "between_forms": ["D", "B"], "atoms_that_move_A": [["F", 3.76]], "F_at_the_top": {"height_A": 0.94, "neighbours_A": {"Al": [1.84, 1.95], "Sc": [2.24]}, "next_atom_beyond_those_A": 2.63, "Voronoi_volume_A3": 14.1}, "top_over_its_two_ends_eV": {"r²SCAN": [0.58, 0.74]}, "top_over_the_lowest_form_eV": {"r²SCAN": 0.75}}], "lowest_route_along_[001]": {"hops_in_a_repeat": 2, "repeat_A": {"[001]": 4.09, "[1-20]": 0.0}, "highest_hop": 3, "migration_barrier_eV": {"r²SCAN": 0.42, "PBEsol": 0.52, "RPBE": 0.45}}, "lowest_route_along_[1-20]": {"hops_in_a_repeat": 4, "repeat_A": {"[001]": 0.0, "[1-20]": 9.14}, "highest_hop": 4, "migration_barrier_eV": {"r²SCAN": 0.75, "PBEsol": 0.78, "RPBE": 0.71}}}], "result": {"in the perfect crystal": {"migration_barrier_eV": {"r²SCAN": 0.59, "PBEsol": 0.5, "RPBE": 0.5}}, "along [001]": {"migration_barrier_eV": {"r²SCAN": 0.42, "PBEsol": 0.52, "RPBE": 0.45}}, "along [1-20]": {"migration_barrier_eV": {"r²SCAN": 0.75, "PBEsol": 0.78, "RPBE": 0.71}}, "segregation_energy_eV_negative_if_bound": {"r²SCAN": -1.06, "PBEsol": -1.12, "RPBE": -1.05}, "easiest_top_over_the_lowest_state_in_the_perfect_crystal_eV": {"r²SCAN": -0.64, "PBEsol": -0.6, "RPBE": -0.61}, "easiest_direction_less_the_perfect_crystal_eV": {"r²SCAN": -0.18, "PBEsol": 0.02, "RPBE": -0.05}, "agreement": "In r²SCAN the migration barrier is lower along the boundary. In PBEsol and RPBE the difference is within 0.05 eV of zero. They span 0.20 eV, or 111% of the largest.", "with_the_segregation_energy_counted": {"about": "That difference plus the segregation energy is the change in the activation energy of the flux that this defect carries, while it's dilute and in equilibrium with the perfect crystal. A strongly bound one soon fills its sites, and then gains less. Another defect may carry more.", "easiest_direction_less_the_perfect_crystal_eV": {"r²SCAN": -1.23, "PBEsol": -1.1, "RPBE": -1.1}, "agreement": "The methods agree on the sign. In r²SCAN, PBEsol and RPBE that flux has a lower activation energy along the boundary. They span 0.13 eV, or 11% of the largest."}, "log10_rates": {"about": "The common logarithm of (kT/h) exp(−E/kT), per second, with that migration barrier as E. The prefactor is assumed, and entropies and correlation are left out, so it may be off by a few powers of ten. It's for a defect that is already there.", "at_100_C": {"easiest direction": {"r²SCAN": 7.2, "PBEsol": 5.9, "RPBE": 6.8, "spread": 1.3}, "perfect crystal": {"r²SCAN": 4.9, "PBEsol": 6.1, "RPBE": 6.1, "spread": 1.2}}, "at_400_C": {"easiest direction": {"r²SCAN": 10.0, "PBEsol": 9.3, "RPBE": 9.8, "spread": 0.7}, "perfect crystal": {"r²SCAN": 8.7, "PBEsol": 9.4, "RPBE": 9.4, "spread": 0.7}}}}, "structures": {"of": "F as an interstitial, at the boundary, relaxed in r²SCAN", "cell_A": [[12.2598, 0.0, 0.0], [0.0, 9.1379, 0.0], [0.0, 0.0, 26.415]], "boundary_at_z_A": 13.21, "symbols": "Al Sc Al Al Al Al Sc Al Al Sc Al Al Al Al Sc Al Al Sc Al Al Al Al Sc Al Al Al Sc Al Al Sc Al Al Al Al Sc Al Al Al Sc Al Al Sc Al Al Al Al Sc Al Al Sc Al Al Al Al Sc Al Al Sc Al Al Al Al Sc Al Al Al Sc Al Al Sc Al Al Al Al Sc Al Al Sc Al Al Al Al Sc Al Al Al Sc Al Al Sc Al Al Al Al Sc Al Al Sc Al Al Al Al Sc Al Al Sc Al Al Al Al Sc Al Al Al Sc Al Al Sc Al Al Al Al Sc Al Al Sc Al Al Al Al Sc Al Al Al Sc Al Al Sc Al Al Al Al Sc Al Al Sc Al Al Al Al Sc Al Al Sc Al Al Al Al Sc Al Al Al Sc Al Al Sc Al Al F", "lowest_form_A": [[2.04, 1.54, 0.22], [0.0, 8.48, 0.87], [2.04, 4.02, 1.26], [0.0, 2.27, 1.93], [0.0, 6.84, 24.49], [2.04, 8.59, 25.15], [0.0, 3.91, 25.54], [2.04, 6.11, 26.2], [6.13, 1.54, 0.22], [4.09, 8.48, 0.87], [6.13, 4.02, 1.26], [4.09, 2.27, 1.93], [4.09, 6.84, 24.49], [6.13, 8.59, 25.15], [4.09, 3.91, 25.54], [6.13, 6.11, 26.2], [10.22, 1.54, 0.22], [8.17, 8.48, 0.87], [10.22, 4.02, 1.26], [8.17, 2.27, 1.93], [8.17, 6.84, 24.49], [10.22, 8.59, 25.15], [8.17, 3.91, 25.54], [10.22, 6.11, 26.2], [2.05, 6.94, 2.25], [2.05, 0.48, 2.86], [0.01, 5.04, 2.96], [0.01, 7.81, 3.83], [2.05, 3.22, 3.88], [0.01, 1.41, 4.75], [2.05, 5.95, 4.81], [2.05, 8.72, 5.65], [0.01, 4.14, 5.7], [2.06, 2.31, 6.61], [0.02, 6.88, 6.61], [0.03, 0.48, 7.52], [2.06, 5.05, 7.55], [2.05, 7.84, 8.42], [0.01, 3.21, 8.43], [2.05, 1.45, 9.4], [0.02, 5.93, 9.4], [0.06, 8.73, 10.31], [2.08, 4.19, 10.33], [2.06, 6.8, 10.93], [-0.11, 2.27, 11.3], [2.11, 0.81, 12.18], [-0.08, 5.53, 12.46], [3.68, 3.11, 13.59], [2.04, 7.59, 13.39], [-0.1, 0.47, 14.12], [2.05, 5.02, 14.42], [-0.02, 6.82, 15.16], [1.96, 2.18, 15.3], [2.02, 8.65, 16.09], [-0.02, 4.09, 16.18], [-0.02, 1.32, 17.03], [2.02, 5.91, 17.08], [-0.02, 7.73, 17.95], [2.01, 3.16, 18.0], [2.03, 0.42, 18.87], [-0.01, 5.0, 18.92], [2.03, 6.83, 19.82], [-0.01, 2.26, 19.81], [-0.01, 8.66, 20.71], [2.03, 4.1, 20.77], [2.03, 1.34, 21.61], [-0.01, 5.94, 21.67], [2.03, 7.76, 22.54], [-0.01, 3.21, 22.59], [-0.01, 0.45, 23.44], [2.04, 5.02, 23.56], [2.04, 2.35, 24.16], [6.14, 6.94, 2.25], [6.13, 0.48, 2.86], [4.09, 5.04, 2.96], [4.09, 7.82, 3.83], [6.13, 3.22, 3.88], [4.09, 1.41, 4.75], [6.14, 5.95, 4.81], [6.14, 8.72, 5.65], [4.1, 4.14, 5.7], [6.14, 2.32, 6.6], [4.1, 6.9, 6.6], [4.09, 0.5, 7.52], [6.15, 5.07, 7.54], [6.14, 7.84, 8.37], [4.11, 3.24, 8.44], [6.15, 1.42, 9.32], [4.12, 5.97, 9.36], [4.07, 8.73, 10.28], [6.18, 4.18, 10.3], [6.18, 6.88, 10.92], [4.2, 2.36, 11.19], [6.16, 0.55, 11.95], [4.21, 5.51, 12.34], [6.31, 3.06, 12.91], [6.18, 7.55, 13.44], [4.13, 0.42, 14.2], [6.09, 5.04, 14.51], [4.07, 6.82, 15.18], [6.06, 2.22, 15.41], [6.13, 8.65, 16.11], [4.04, 4.09, 16.25], [4.04, 1.32, 17.06], [6.12, 5.91, 17.12], [4.07, 7.73, 17.97], [6.11, 3.17, 18.03], [6.11, 0.43, 18.87], [4.06, 5.01, 18.94], [6.11, 6.83, 19.82], [4.07, 2.27, 19.82], [4.07, 8.66, 20.72], [6.12, 4.1, 20.78], [6.12, 1.34, 21.61], [4.07, 5.94, 21.68], [6.12, 7.75, 22.54], [4.08, 3.21, 22.59], [4.08, 0.45, 23.44], [6.12, 5.02, 23.56], [6.12, 2.35, 24.16], [10.22, 6.94, 2.25], [10.22, 0.47, 2.86], [8.18, 5.04, 2.96], [8.18, 7.81, 3.82], [10.22, 3.22, 3.88], [8.18, 1.41, 4.74], [10.23, 5.95, 4.81], [10.23, 8.71, 5.65], [8.19, 4.14, 5.69], [10.23, 2.31, 6.59], [8.19, 6.89, 6.59], [8.19, 0.49, 7.48], [10.24, 5.06, 7.54], [10.24, 7.83, 8.39], [8.2, 3.22, 8.44], [10.25, 1.39, 9.32], [8.2, 5.95, 9.35], [8.18, 8.73, 10.18], [10.25, 4.14, 10.35], [10.21, 6.87, 10.94], [8.2, 2.31, 11.21], [10.18, 0.53, 11.96], [8.17, 5.32, 12.34], [10.11, 3.03, 12.99], [10.14, 7.57, 13.45], [8.15, 0.6, 14.1], [10.19, 5.1, 14.5], [8.15, 6.82, 15.18], [10.2, 2.18, 15.46], [10.19, 8.64, 16.09], [8.14, 4.07, 16.19], [8.14, 1.32, 17.04], [10.19, 5.91, 17.11], [8.15, 7.73, 17.98], [10.2, 3.18, 18.02], [10.2, 0.44, 18.85], [8.16, 5.0, 18.92], [10.21, 6.83, 19.82], [8.16, 2.26, 19.82], [8.16, 8.66, 20.71], [10.21, 4.1, 20.77], [10.21, 1.34, 21.6], [8.16, 5.94, 21.67], [10.21, 7.76, 22.54], [8.17, 3.21, 22.59], [8.17, 0.45, 23.44], [10.21, 5.02, 23.56], [10.21, 2.35, 24.16], [1.02, 3.65, 11.9]], "top_of_the_easiest_route_A": [[2.04, 1.54, 0.22], [0.0, 8.48, 0.87], [2.04, 4.02, 1.26], [0.0, 2.27, 1.93], [0.0, 6.84, 24.49], [2.04, 8.59, 25.15], [0.0, 3.91, 25.54], [2.04, 6.11, 26.2], [6.13, 1.54, 0.22], [4.09, 8.48, 0.87], [6.13, 4.02, 1.26], [4.09, 2.27, 1.93], [4.09, 6.84, 24.49], [6.13, 8.59, 25.15], [4.09, 3.91, 25.54], [6.13, 6.11, 26.2], [10.22, 1.54, 0.22], [8.17, 8.48, 0.87], [10.22, 4.02, 1.26], [8.17, 2.27, 1.93], [8.17, 6.84, 24.49], [10.22, 8.59, 25.15], [8.17, 3.91, 25.54], [10.22, 6.11, 26.2], [2.05, 6.92, 2.25], [2.04, 0.46, 2.84], [-0.0, 5.03, 2.96], [-0.0, 7.79, 3.81], [2.04, 3.2, 3.87], [-0.01, 1.39, 4.72], [2.04, 5.92, 4.8], [2.04, 8.69, 5.61], [-0.0, 4.11, 5.69], [2.04, 2.28, 6.58], [-0.01, 6.85, 6.58], [-0.01, 0.47, 7.45], [2.04, 5.02, 7.54], [2.04, 7.85, 8.27], [-0.01, 3.18, 8.44], [2.04, 1.39, 9.29], [-0.02, 5.9, 9.36], [-0.01, 8.7, 10.15], [2.04, 4.1, 10.29], [2.04, 6.86, 10.71], [-0.01, 2.26, 11.26], [2.04, 0.51, 11.9], [-0.06, 5.09, 12.29], [2.04, 3.01, 12.98], [2.04, 7.85, 13.73], [-0.01, 0.72, 14.09], [2.04, 5.05, 14.6], [0.01, 6.87, 15.18], [2.04, 2.27, 15.48], [2.04, 8.76, 16.21], [-0.02, 4.13, 16.24], [-0.0, 1.36, 17.07], [2.04, 5.95, 17.16], [-0.01, 7.77, 18.0], [2.04, 3.22, 18.07], [2.04, 0.47, 18.9], [-0.0, 5.04, 18.95], [2.04, 6.86, 19.84], [-0.01, 2.3, 19.84], [-0.0, 8.69, 20.73], [2.04, 4.12, 20.79], [2.04, 1.37, 21.62], [-0.0, 5.96, 21.69], [2.04, 7.78, 22.55], [-0.0, 3.23, 22.6], [-0.0, 0.46, 23.46], [2.04, 5.03, 23.56], [2.04, 2.36, 24.17], [6.13, 6.92, 2.25], [6.13, 0.46, 2.85], [4.09, 5.03, 2.96], [4.09, 7.79, 3.81], [6.13, 3.2, 3.87], [4.09, 1.39, 4.72], [6.13, 5.92, 4.8], [6.13, 8.68, 5.63], [4.09, 4.11, 5.69], [6.14, 2.28, 6.58], [4.1, 6.85, 6.58], [4.1, 0.47, 7.45], [6.14, 5.01, 7.54], [6.14, 7.77, 8.37], [4.1, 3.18, 8.44], [6.14, 1.36, 9.3], [4.1, 5.9, 9.36], [4.09, 8.7, 10.16], [6.14, 4.09, 10.33], [6.12, 6.78, 10.96], [4.09, 2.27, 11.26], [6.12, 0.52, 11.92], [4.15, 5.1, 12.29], [6.15, 2.99, 12.99], [6.11, 7.59, 13.44], [4.1, 0.72, 14.09], [6.12, 5.11, 14.47], [4.07, 6.87, 15.18], [6.14, 2.24, 15.48], [6.13, 8.69, 16.08], [4.1, 4.13, 16.24], [4.09, 1.36, 17.07], [6.14, 5.96, 17.1], [4.1, 7.77, 17.99], [6.14, 3.22, 18.05], [6.14, 0.47, 18.87], [4.09, 5.04, 18.95], [6.14, 6.86, 19.83], [4.09, 2.3, 19.84], [4.09, 8.69, 20.73], [6.13, 4.12, 20.79], [6.13, 1.36, 21.62], [4.09, 5.96, 21.69], [6.13, 7.78, 22.54], [4.09, 3.23, 22.6], [4.09, 0.46, 23.46], [6.13, 5.03, 23.56], [6.13, 2.36, 24.17], [10.22, 6.92, 2.25], [10.22, 0.46, 2.85], [8.17, 5.03, 2.96], [8.17, 7.79, 3.82], [10.21, 3.2, 3.87], [8.17, 1.38, 4.73], [10.21, 5.92, 4.8], [10.21, 8.68, 5.63], [8.17, 4.11, 5.69], [10.21, 2.28, 6.58], [8.17, 6.85, 6.58], [8.17, 0.46, 7.48], [10.21, 5.01, 7.54], [10.21, 7.77, 8.37], [8.17, 3.18, 8.45], [10.21, 1.37, 9.3], [8.17, 5.91, 9.37], [8.17, 8.67, 10.2], [10.2, 4.09, 10.33], [10.22, 6.78, 10.96], [8.17, 2.26, 11.26], [10.22, 0.52, 11.92], [8.17, 5.2, 12.32], [10.19, 2.99, 12.99], [10.24, 7.59, 13.44], [8.17, 0.68, 14.07], [10.22, 5.11, 14.47], [8.17, 6.87, 15.13], [10.21, 2.24, 15.48], [10.22, 8.69, 16.08], [8.17, 4.13, 16.2], [8.17, 1.36, 17.05], [10.21, 5.96, 17.11], [8.17, 7.76, 17.96], [10.21, 3.22, 18.05], [10.21, 0.47, 18.88], [8.17, 5.04, 18.93], [10.21, 6.86, 19.83], [8.17, 2.3, 19.83], [8.17, 8.69, 20.72], [10.21, 4.12, 20.79], [10.21, 1.36, 21.62], [8.17, 5.96, 21.68], [10.21, 7.78, 22.54], [8.17, 3.23, 22.6], [8.17, 0.46, 23.46], [10.21, 5.03, 23.56], [10.22, 2.36, 24.17], [2.03, 6.42, 12.49]]}, "notes_on_the_results": {"doubts": ["For F as an interstitial, at the boundary: its lowest form also has Al of the clean cell over 0.7 Å from any site, as when the guest pushes an atom aside or takes its place. Its routes don't pass that form, so its barriers assume equilibrium between the forms, and leaving it may take more."]}, "run_times": ["search for forms and paths on the learned potential PET-MAD (169 atoms): 3,913 s on 16 vCPUs (AMD EPYC).", "r²SCAN relaxations of forms, paths and saddles in the DFT code, 24 runs (109 to 169 atoms): 176 to 3,623 s each on 8 vCPUs (AMD EPYC, Intel Xeon).", "search for forms and paths on the learned potential PET-MAD, 12 runs (109 to 169 atoms): 3 to 1,494 s each on 8 vCPUs (AMD EPYC, Intel Xeon).", "r²SCAN single point, with a search for lower electronic states, in the DFT code, 8 runs (169 atoms): 547 to 2,377 s each on 16 vCPUs (AMD EPYC, Intel Xeon).", "PBEsol stresses of the perfect crystal, for its lattice, in the DFT code (4 atoms): 5 s on 16 vCPUs (AMD EPYC).", "PBEsol single point, with a search for lower electronic states, in the DFT code, 4 runs (169 atoms): 373 to 1,169 s each on 16 vCPUs (AMD EPYC, Intel Xeon).", "RPBE stresses of the perfect crystal, for its lattice, in the DFT code (4 atoms): 5 s on 16 vCPUs (AMD EPYC).", "RPBE single point, with a search for lower electronic states, in the DFT code, 4 runs (169 atoms): 352 to 1,025 s each on 16 vCPUs (AMD EPYC, Intel Xeon).", "r²SCAN single point, with a search for lower electronic states, in the DFT code (168 atoms): 36 s on one H100.", "PBEsol single point, with a search for lower electronic states, in the DFT code (168 atoms): 19 s on one H200.", "RPBE single point, with a search for lower electronic states, in the DFT code (168 atoms): 20 s on one H200.", "r²SCAN single point, with a search for lower electronic states, in the DFT code, 5 runs (108 to 109 atoms): 357 to 1,003 s each on 8 vCPUs (AMD EPYC, AMD EPYC 9755, Intel Xeon).", "PBEsol single point, with a search for lower electronic states, in the DFT code, 3 runs (108 to 109 atoms): 107 to 244 s each on 8 vCPUs (AMD EPYC, Intel Xeon).", "RPBE single point, with a search for lower electronic states, in the DFT code, 3 runs (108 to 109 atoms): 138 to 372 s each on 8 vCPUs (AMD EPYC, Intel Xeon)."]}